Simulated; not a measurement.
{"series": "Diffusion of C as an interstitial along grain boundaries of TiSi2 (C54)", "what_changes": "the boundary", "about": "These values are gathered from the members' own records, and the series may have further members that aren't given here. A pair of members is compared in the methods that have both. The methods disagree on it if two put it in opposite orders, each by more than any stated margin, and it's otherwise too close to tell if one is within that margin. Signs are counted likewise. A percentage is null where the mean size is within the margin. Agreement between methods doesn't show that they're right.", "quantities": [{"quantity": "migration barrier in the easiest direction, in eV", "methods_and_checks": ["r²SCAN forms and saddles in the DFT code, from a learned potential's search, with the other methods as single points on those structures, scaled to their own lattices. They're at 0 K, with one defect in a small periodic cell. Each migration barrier counts from the lowest state in its own cell, so a boundary that binds the mover can have a higher one than the crystal and still carry more. A migration barrier leaves out the cost of forming the defect. Antisites weren't sought beside a guest, while one of the host's own defects stands for any small group that was found with that atom less or more. Too few measurements could be compared to pass or fail our migration barriers in conducting compounds. The mean error of r²SCAN was 1.56 eV for 3 loosely measured activation energies of guests in films of TiN (205% of their size, with all of ours too high). Such measurements disagree widely, and a film may have open gaps between its grains."], "members": [{"member": "(011) twin boundary", "r²SCAN": 0.97, "PBEsol": 1.05, "RPBE": 0.82}, {"member": "(101) twin boundary", "r²SCAN": 2.14, "PBEsol": 2.04, "RPBE": 1.94}, {"member": "(131) twin boundary", "r²SCAN": 2.19, "PBEsol": 2.1, "RPBE": 1.97}, {"member": "(113) twin boundary", "r²SCAN": 1.59, "PBEsol": 1.69, "RPBE": 1.61}], "agreement": {"margin": 0.05, "all methods": {"on_each_member's_sign": {"agree": 4, "disagree": 0}, "on_each_pair's_order": {"agree": 5, "disagree": 0, "too_close_to_tell": 1}}, "PBEsol against r²SCAN": {"on_each_member's_sign": {"agree": 4, "disagree": 0}, "on_each_pair's_order": {"agree": 5, "disagree": 0, "too_close_to_tell": 1}, "mean_difference": -0.0025, "mean_absolute_difference_as_percent_of_the_mean_size": 5.4, "mean_absolute_difference_in_changes_between_members_as_percent_of_their_mean_size": 18.3}, "RPBE against r²SCAN": {"on_each_member's_sign": {"agree": 4, "disagree": 0}, "on_each_pair's_order": {"agree": 5, "disagree": 0, "too_close_to_tell": 1}, "mean_difference": -0.138, "mean_absolute_difference_as_percent_of_the_mean_size": 8.6, "mean_absolute_difference_in_changes_between_members_as_percent_of_their_mean_size": 18.3}}}, {"quantity": "segregation energy of the lowest state, in eV (negative where it's bound)", "methods_and_checks": ["r²SCAN forms and saddles in the DFT code, from a learned potential's search, with the other methods as single points on those structures, scaled to their own lattices. They're at 0 K, with one defect in a small periodic cell. Each migration barrier counts from the lowest state in its own cell, so a boundary that binds the mover can have a higher one than the crystal and still carry more. A migration barrier leaves out the cost of forming the defect. Antisites weren't sought beside a guest, while one of the host's own defects stands for any small group that was found with that atom less or more. Too few measurements could be compared to pass or fail our migration barriers in conducting compounds. The mean error of r²SCAN was 1.56 eV for 3 loosely measured activation energies of guests in films of TiN (205% of their size, with all of ours too high). Such measurements disagree widely, and a film may have open gaps between its grains."], "members": [{"member": "(011) twin boundary", "r²SCAN": -0.14, "PBEsol": -0.18, "RPBE": -0.13}, {"member": "(101) twin boundary", "r²SCAN": -1.05, "PBEsol": -0.96, "RPBE": -1.01}, {"member": "(131) twin boundary", "r²SCAN": -1.29, "PBEsol": -1.22, "RPBE": -1.26}, {"member": "(113) twin boundary", "r²SCAN": -1.82, "PBEsol": -1.83, "RPBE": -1.78}], "agreement": {"margin": 0.05, "all methods": {"on_each_member's_sign": {"agree": 4, "disagree": 0}, "on_each_pair's_order": {"agree": 6, "disagree": 0}}, "PBEsol against r²SCAN": {"on_each_member's_sign": {"agree": 4, "disagree": 0}, "on_each_pair's_order": {"agree": 6, "disagree": 0}, "mean_difference": 0.0275, "mean_absolute_difference_as_percent_of_the_mean_size": 4.9, "mean_absolute_difference_in_changes_between_members_as_percent_of_their_mean_size": 8.9}, "RPBE against r²SCAN": {"on_each_member's_sign": {"agree": 4, "disagree": 0}, "on_each_pair's_order": {"agree": 6, "disagree": 0}, "mean_difference": 0.03, "mean_absolute_difference_as_percent_of_the_mean_size": 2.8, "mean_absolute_difference_in_changes_between_members_as_percent_of_their_mean_size": 1.9}}}, {"quantity": "migration barrier in the easiest direction less the perfect crystal's, in eV", "methods_and_checks": ["r²SCAN forms and saddles in the DFT code, from a learned potential's search, with the other methods as single points on those structures, scaled to their own lattices. They're at 0 K, with one defect in a small periodic cell. Each migration barrier counts from the lowest state in its own cell, so a boundary that binds the mover can have a higher one than the crystal and still carry more. A migration barrier leaves out the cost of forming the defect. Antisites weren't sought beside a guest, while one of the host's own defects stands for any small group that was found with that atom less or more. Too few measurements could be compared to pass or fail our migration barriers in conducting compounds. The mean error of r²SCAN was 1.56 eV for 3 loosely measured activation energies of guests in films of TiN (205% of their size, with all of ours too high). Such measurements disagree widely, and a film may have open gaps between its grains."], "members": [{"member": "(011) twin boundary", "r²SCAN": -0.01, "PBEsol": 0.11, "RPBE": -0.02}, {"member": "(101) twin boundary", "r²SCAN": 1.17, "PBEsol": 1.1, "RPBE": 1.11}, {"member": "(131) twin boundary", "r²SCAN": 1.22, "PBEsol": 1.16, "RPBE": 1.13}, {"member": "(113) twin boundary", "r²SCAN": 0.62, "PBEsol": 0.75, "RPBE": 0.77}], "agreement": {"margin": 0.05, "all methods": {"on_each_member's_sign": {"agree": 3, "disagree": 0, "too_close_to_tell": 1}, "on_each_pair's_order": {"agree": 5, "disagree": 0, "too_close_to_tell": 1}}, "PBEsol against r²SCAN": {"on_each_member's_sign": {"agree": 3, "disagree": 0, "too_close_to_tell": 1}, "on_each_pair's_order": {"agree": 5, "disagree": 0, "too_close_to_tell": 1}, "mean_difference": 0.03, "mean_absolute_difference_as_percent_of_the_mean_size": 12.6, "mean_absolute_difference_in_changes_between_members_as_percent_of_their_mean_size": 18.4}, "RPBE against r²SCAN": {"on_each_member's_sign": {"agree": 3, "disagree": 0, "too_close_to_tell": 1}, "on_each_pair's_order": {"agree": 5, "disagree": 0, "too_close_to_tell": 1}, "mean_difference": -0.0025, "mean_absolute_difference_as_percent_of_the_mean_size": 10.3, "mean_absolute_difference_in_changes_between_members_as_percent_of_their_mean_size": 18.2}}}, {"quantity": "activation energy of that mover's dilute flux in the easiest direction less the perfect crystal's, in eV (with the segregation energy counted)", "methods_and_checks": ["r²SCAN forms and saddles in the DFT code, from a learned potential's search, with the other methods as single points on those structures, scaled to their own lattices. They're at 0 K, with one defect in a small periodic cell. Each migration barrier counts from the lowest state in its own cell, so a boundary that binds the mover can have a higher one than the crystal and still carry more. A migration barrier leaves out the cost of forming the defect. Antisites weren't sought beside a guest, while one of the host's own defects stands for any small group that was found with that atom less or more. Too few measurements could be compared to pass or fail our migration barriers in conducting compounds. The mean error of r²SCAN was 1.56 eV for 3 loosely measured activation energies of guests in films of TiN (205% of their size, with all of ours too high). Such measurements disagree widely, and a film may have open gaps between its grains."], "members": [{"member": "(011) twin boundary", "r²SCAN": -0.14, "PBEsol": -0.07, "RPBE": -0.15}, {"member": "(101) twin boundary", "r²SCAN": 0.12, "PBEsol": 0.14, "RPBE": 0.1}, {"member": "(131) twin boundary", "r²SCAN": -0.07, "PBEsol": -0.06, "RPBE": -0.13}, {"member": "(113) twin boundary", "r²SCAN": -1.2, "PBEsol": -1.08, "RPBE": -1.01}], "agreement": {"margin": 0.05, "all methods": {"on_each_member's_sign": {"agree": 4, "disagree": 0}, "on_each_pair's_order": {"agree": 5, "disagree": 0, "too_close_to_tell": 1}}, "PBEsol against r²SCAN": {"on_each_member's_sign": {"agree": 4, "disagree": 0}, "on_each_pair's_order": {"agree": 5, "disagree": 0, "too_close_to_tell": 1}, "mean_difference": 0.055, "mean_absolute_difference_as_percent_of_the_mean_size": 14.4, "mean_absolute_difference_in_changes_between_members_as_percent_of_their_mean_size": 9.4}, "RPBE against r²SCAN": {"on_each_member's_sign": {"agree": 4, "disagree": 0}, "on_each_pair's_order": {"agree": 5, "disagree": 0, "too_close_to_tell": 1}, "mean_difference": 0.025, "mean_absolute_difference_as_percent_of_the_mean_size": 18.3, "mean_absolute_difference_in_changes_between_members_as_percent_of_their_mean_size": 18.9}}}]}